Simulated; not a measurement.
{"property": "energy of slip along a plane", "host": "Y", "host_structure": "hcp", "slip": "slip by 1/3[-1 2 -1 0] on (1 0 -1 0)", "series": ["The slip by 1/3[-1 2 -1 0] on (1 0 -1 0) in hcp crystals", "Slip in hcp Y"], "definition": "It's the generalised stacking-fault energy: the excess over the perfect crystal, for each unit of area, as the crystal above a plane slips on that below. Its highest value is the unstable fault energy, and isn't a dislocation's Peierls barrier. On the straight path the atoms and the cell relax only along the normal. Its second half mirrors its first. No atom relaxes along the vector, and the plane keeps its smallest cell, so a lower route may exist.", "method": "r²SCAN, with plane waves and PAW, in a leaning periodic cell of 14 atoms with no vacuum, and one slip plane in its 22 Å. The learned potential PET-MAD mapped 143 shifts, up to 1.3 Å to either side of the straight path. It found no route over 4% lower, and r²SCAN's top fell by under 2% when it was shaken and freed sideways. The plane waves faded out smoothly about a cutoff of 300 eV, with Gaussian smearing of 0.2 eV, and energies are taken to zero width. It was relaxed on 13×8×2 k-points, and its energy is on 23×15×4. r²SCAN gives the perfect crystal a moment of up to 0.64 μB an atom, though it isn't a magnet, so every run was without spin. PBEsol, RPBE and LDA repeated the highest points as single points on r²SCAN's structures, at 300, 300 and 300 eV. The structures were scaled by 0.978 for PBEsol, 1.006 for RPBE and 0.963 for LDA, which brings the pure host to that functional's own volume. There is no spin–orbit coupling, and no vibration or temperature. Neighbours are listed out to 4.34 Å, or to 1.22 times the nearest one's distance if that is more.", "known_errors": "The energy of slip hasn't been checked against measurements. Cells half as long again moved six curves' tops by 0.3% on average. A search on a wider grid, with about four times the points, found no lower unbroken path for any of 20 curves drawn at random.", "geometry_r2SCAN": {"vector_in_the_printed_cells_ang": [-3.682, 0.0, 0.0], "its_length_ang": 3.682, "gap_between_the_atomic_planes_ang": 2.126}, "straight_path": {"highest_energy_mJ_per_m2": {"r2SCAN": 169, "PBEsol": 181, "RPBE": 187, "LDA": 171}, "agreement": "The methods agree on the sign. They span 18, or 10% of their mean size.", "its_share_of_the_vector": 0.4, "steepest_slope_r2SCAN_GPa": 2.12, "curve_r2SCAN": {"share_of_the_vector": [0.071, 0.143, 0.214, 0.286, 0.357, 0.4, 0.429, 0.5], "energy_mJ_per_m2": [24.9, 77.5, 120, 150, 167, 169, 168, 165], "restoring_stress_GPa": [1.7, 2.11, 1.52, 0.89, 0.19, -0.11, -0.18, 0.0], "expansion_along_the_normal_ang": [0.01, 0.03, 0.06, 0.09, 0.12, 0.15, 0.16, 0.17], "shortest_distance_across_the_plane_ang": ["Y–Y 3.58", "Y–Y 3.51", "Y–Y 3.47", "Y–Y 3.45", "Y–Y 3.43", "Y–Y 3.42", "Y–Y 3.41", "Y–Y 3.40"]}, "at_the_highest_point_r2SCAN": {"on_the_coarser_mesh_mJ_per_m2": 168, "nearest_inequivalent_atoms": [{"element": "Y", "height_ang": -5.4, "neighbours_ang": "2 Y at 3.553, 6 Y at 3.577, 4 Y at 3.681"}, {"element": "Y", "height_ang": -4.28, "neighbours_ang": "2 Y at 3.456, 4 Y at 3.578, 2 Y at 3.682, 2 Y at 3.707, 2 Y at 3.721"}, {"element": "Y", "height_ang": -2.34, "neighbours_ang": "1 Y at 3.418, 2 Y at 3.456, 2 Y at 3.576, 4 Y at 3.628, 2 Y at 3.682"}, {"element": "Y", "height_ang": -1.06, "neighbours_ang": "1 Y at 3.418, 4 Y at 3.628, 2 Y at 3.682, 2 Y at 3.707, 2 Y at 3.853, 2 Y at 4.190"}], "cell_ang": [[3.682, 0.0, 0.0], [0.0, 5.712, 0.0], [0.368, 0.0, 22.476]], "atoms_ang": ["Y 3.682 4.284 1.006", "Y 1.841 1.428 2.079", "Y 1.841 4.284 4.193", "Y 3.682 1.428 5.313", "Y 3.682 4.284 7.258", "Y 1.841 1.428 8.530", "Y 0.368 4.284 10.656", "Y 2.209 1.428 11.928", "Y 2.209 4.284 13.874", "Y 0.368 1.428 14.994", "Y 0.368 4.284 17.108", "Y 2.209 1.428 18.181", "Y 2.209 4.284 20.293", "Y 0.368 1.428 21.370"]}}, "perfect_crystal_r2SCAN": {"space_group": "P6_3/mmc (194)", "unstrained_cell_to_which_the_indices_refer": {"a_ang": 3.682, "b_ang": 3.682, "c_ang": 5.712, "alpha": 90.0, "beta": 90.0, "gamma": 120.0}, "bulk_modulus_at_fixed_shape_and_sites_GPa": 40, "atoms": [{"element": "Y", "neighbours_ang": "6 Y at 3.561, 6 Y at 3.682"}]}, "run_times": ["r²SCAN relaxation of the perfect crystal, in the DFT code (2 atoms): 30 s on 8 vCPUs (AMD EPYC).", "a search of paths of slip on the learned potential PET-MAD (8 atoms): 20 s on 16 vCPUs (AMD EPYC).", "r²SCAN single points of the perfect crystal, in the DFT code (14 atoms): 109 s on 8 vCPUs (AMD EPYC).", "r²SCAN relaxations and single points along a slip, in the DFT code, 3 runs (14 atoms): 91 to 701 s each on 16 vCPUs (AMD EPYC, AMD EPYC 9755, Intel Xeon 6975P-C).", "PBEsol search for the perfect crystal's volume, in the DFT code (2 atoms): 18 s on 8 vCPUs (Intel Xeon).", "PBEsol single points on r²SCAN's structures, in the DFT code (14 atoms): 29 s on 16 vCPUs (AMD EPYC).", "RPBE search for the perfect crystal's volume, in the DFT code (2 atoms): 19 s on 8 vCPUs (Intel Xeon).", "RPBE single points on r²SCAN's structures, in the DFT code (14 atoms): 63 s on 16 vCPUs (Intel Xeon).", "LDA search for the perfect crystal's volume, in the DFT code (2 atoms): 19 s on 8 vCPUs (Intel Xeon).", "LDA single points on r²SCAN's structures, in the DFT code (14 atoms): 54 s on 16 vCPUs (Intel Xeon)."]}